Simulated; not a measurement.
{"formula": "Rb5AuO2S", "space_group": "P4/mmm", "property": "effective masses", "method": {"name": "r²SCAN+rVV10 without spin–orbit coupling or phonons, as the bare bands' conductivity masses, averaged over each edge's carriers at 300 K", "program": "The DFT code and BoltzTraP2 26.3.1"}, "notes": ["A carrier's mass is the harmonic mean over directions.", "The distance to the next band is the least at one k-point, among the states within 0.1 eV of the edge.", "Spin–orbit coupling on its heavy atoms can change the masses markedly.", "The remaining notes are on the crystal's structure and ground state.", "In our tests on compounds of Rh, Ir, Pd, Pt or Au with oxygen or a halogen, the gap in r²SCAN+rVV10 was typically 30 to 50% narrower than HSE06's, which may itself be too wide.", "With spin–orbit coupling a gap in r²SCAN+rVV10 is usually too narrow, so it needn't be nearer the real one than the gap without."], "caution": "Some of these results are doubtful; see the notes after them.", "structure": {"cell": {"a": 5.468, "c": 9.296}, "sites": [["Rb", "1a", 0, 0, 0], ["Rb", "4i", 0, 0.5, 0.2477], ["Au", "1b", 0, 0, 0.5], ["O", "2g", 0, 0, 0.2854], ["S", "1c", 0.5, 0.5, 0]], "relaxed_in": "r²SCAN+rVV10", "starting_structure": "a guess, made by putting other elements into a structure that a learned potential had relaxed, and scaling its cell"}, "values": {"electron_mass_mₑ": 1.0, "electron_masses_by_direction_mₑ": {"in the ab plane": 0.82, "along c": 2.0}, "electron_density_of_states_mass_mₑ": 1.6, "effective_density_of_conduction_states_at_300_K_per_cm3": 5.2e+19, "conduction_bottom_at": "X", "distance_to_the_next_conduction_band_eV": 2.05, "hole_mass_mₑ": 2.7, "hole_masses_by_direction_mₑ": {"in the ab plane": 2.0, "along c": 11}, "hole_density_of_states_mass_mₑ": 7.1, "effective_density_of_valence_states_at_300_K_per_cm3": 4.7e+20, "valence_top_at": "Z", "distance_to_the_next_valence_band_eV": 0.0}, "ground_state": {"method": "r²SCAN+rVV10", "program": "dft", "energy_above_hull_meV_per_atom": 20, "magnetic_order": "none"}, "notes_on_the_results": {"notes": ["Two bands meet at the valence top, to within 5 meV.", "The gap of these bands, 1.35 eV, is well under HSE06's with spin–orbit coupling, 2.35, so their edges may be other states than the real ones, or have other shapes."], "on_the_method": {"known_error": "These bands' gap is far from HSE06's, which our tests don't cover, and a light band's mass can then be off by a factor of two or more."}}, "run_times": {"this_property": ["r²SCAN+rVV10 single point with band energies, 3 runs (9 atoms, 36 k-points): from 7 s (bands at 1 k-point) to 17 s (bands at 30 k-points) on 4 vCPUs (Intel Xeon), summing to 35 s.", "r²SCAN+rVV10 single point with band energies, 4 runs (9 atoms, 36 k-points): from 8 s (bands at 147 k-points) to 13 s (bands at 320 k-points) on 16 vCPUs (Intel Xeon), summing to 41 s.", "BoltzTraP2, band interpolation and Boltzmann transport (9 atoms, 3 bands, 429 irreducible k-points): 15 s on 4 vCPUs (AMD EPYC).", "Together these used 14 vCPU-minutes."]}}